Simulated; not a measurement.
{"series": "Ti clusters on bare Ge(100), with buckled dimers (p(2×2))", "what_changes": "the number of atoms", "about": "These values are gathered from the members' own records, and the series may have further members that aren't given here. A pair of members is compared in the methods that have both. The methods disagree on it if two put it in opposite orders, each by more than any stated margin, and it's otherwise too close to tell if one is within that margin. Signs are counted likewise. A percentage is null where the mean size is within the margin. Agreement between methods doesn't show that they're right.", "quantities": [{"quantity": "energy per atom over the bulk metal, in eV", "methods_and_checks": ["Slab DFT in our DFT code, on the lowest flat and heaped clusters that a search with learned potentials and DFT found. Each semilocal method relaxed those, and any hybrid's or VASP's values are single points. A positive binding is a gain. One that breaks or much stretches a bond of the slab counts as reacted, and is used only where no other was found, or where most clusters react. A cluster is heaped if an atom sits on top of others, or stands over 1.2 Å above one and clearly further from the slab, so an upright one counts. Any other is called flat, and can be tilted, puckered or even three-dimensional. Either may be a saddle. This method missed our own marks against measurements. In r²SCAN+rVV10, dimers' binding on metals had a median error of 47% (0.09 eV; always guessing the measured median gives 34%), too strong in 6 of 14, with the right sign in 10 of 11 changes over 0.1 eV. Lone atoms' binding, nearly all on metals, had a median error of 26% (0.53 eV; always guessing the measured median gives 15%), too strong in 21 of 26, with the right sign in 48 of 62 changes over 0.1 eV. Whether the flat cluster of six is the lower gave the observed wetting in 50 of 59 pairs, and wrongly said 'wets' in 9 and 'does not wet' in 0, while guessing that metals alone are wetted gets 50. No nitride, silica or passivated face was among these. The search can miss a form's lowest cluster, and the slab, its mesh or a sheet's cell can be too small. A search of twice the effort from another seed, on 25 random pairs whose surface mostly stays intact, ended over 0.1 eV lower for 8 of 129 structures and as much higher for 1 (by at most 1.2 eV, or 11% of that one's binding against free atoms). It found 6 forms that the first hadn't, and missed 3. With a denser mesh (and a metal one layer thicker) or a wider sheet, the binding per atom of 12 clusters of four against free atoms moved by at most 0.09 eV (2%). Heaped less flat moved by at most 0.11 eV (10% of its mean size), but for one case whose new search missed the lowest heap, by 2.0 eV."], "members": [{"member": "2 atoms", "note": "The surface reacts, and a lower structure may well have been missed.", "r²SCAN+rVV10": -0.06, "PBEsol": 0.05, "rev-vdW-DF2": 0.06}, {"member": "3 atoms", "note": "The surface reacts, and a lower structure may well have been missed.", "r²SCAN+rVV10": -0.11, "PBEsol": -0.03, "rev-vdW-DF2": 0.0}], "agreement": {"margin": 0.04, "all methods": {"on_each_member's_sign": {"agree": 0, "disagree": 1, "too_close_to_tell": 1}, "on_each_pair's_order": {"agree": 1, "disagree": 0}}, "PBEsol against r²SCAN+rVV10": {"on_each_member's_sign": {"agree": 0, "disagree": 1, "too_close_to_tell": 1}, "on_each_pair's_order": {"agree": 1, "disagree": 0}, "mean_difference": 0.095, "mean_absolute_difference_as_percent_of_the_mean_size": 111.8, "mean_absolute_difference_in_changes_between_members_as_percent_of_their_mean_size": 60.0}, "rev-vdW-DF2 against r²SCAN+rVV10": {"on_each_member's_sign": {"agree": 0, "disagree": 1, "too_close_to_tell": 1}, "on_each_pair's_order": {"agree": 1, "disagree": 0}, "mean_difference": 0.115, "mean_absolute_difference_as_percent_of_the_mean_size": 135.3, "mean_absolute_difference_in_changes_between_members_as_percent_of_their_mean_size": 20.0}}}]}